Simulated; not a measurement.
{"formula": "PbTh(PO4)2", "space_group": "P-1", "property": "effective masses", "method": {"name": "r²SCAN without spin–orbit coupling or phonons, as the bare bands' conductivity masses, averaged over each edge's carriers at 300 K", "program": "The DFT code and BoltzTraP2 26.3.1"}, "notes": ["A carrier's mass is the harmonic mean over directions.", "The distance to the next band is the least at one k-point, among the states within 0.1 eV of the edge.", "A density-of-states mass gives the effective density of states at 300 K, and can lie under the conductivity mass where a band isn't parabolic.", "Values are capped at 50 mₑ. A heavier mass is only rough, and the interpolation's noise can make it far too light.", "In reality an actinide's 5f bands are much changed by spin–orbit coupling and by correlation, which are left out, so the figures for any edge that is made of them are only a rough guide.", "Coordinates of k are in the reciprocal axes of the conventional cell.", "The remaining notes are on the crystal's structure and ground state.", "The gap in r²SCAN is typically 20 to 30% too narrow, by our tests.", "With spin–orbit coupling a gap in r²SCAN is usually too narrow, so it needn't be nearer the real one than the gap without."], "caution": "Some of these results are doubtful; see the notes after them.", "values": {"electron_mass_mₑ": 43, "electron_masses_by_direction_mₑ": {"at 19° from [1−10]": 36, "at 24° from [11−1]": 41, "at 21° from c": "over 50"}, "electron_density_of_states_mass_mₑ": 25, "effective_density_of_conduction_states_at_300_K_per_cm3": 3.1e+21, "conduction_bottom_at": "near k = (−0.31, 0.23, 0.5)", "distance_to_the_next_conduction_band_eV": 0.0, "hole_mass_mₑ": 3.0, "hole_masses_by_direction_mₑ": {"at 8° from [1−1−1]": 1.7, "at 21° from a": 3.0, "at 8° from [01−1]": 12}, "hole_density_of_states_mass_mₑ": 4.8, "effective_density_of_valence_states_at_300_K_per_cm3": 2.7e+20, "valence_top_at": "near k = (0.51, 0.32, 0.19)", "distance_to_the_next_valence_band_eV": 0.05}, "structure": {"cell": {"a": 6.528, "b": 6.783, "c": 7.109, "alpha": 88.03, "beta": 89.78, "gamma": 77.41}, "sites": [["Pb", "2i", 0.082, 0.2094, 0.159], ["Th", "2i", 0.3803, 0.2709, 0.673], ["P", "2i", 0.1174, 0.6936, 0.3451], ["P", "2i", 0.4052, 0.7969, 0.8253], ["O", "2i", 0.009, 0.3849, 0.8082], ["O", "2i", 0.0543, 0.2233, 0.5113], ["O", "2i", 0.2207, 0.9786, 0.8545], ["O", "2i", 0.2386, 0.8506, 0.2704], ["O", "2i", 0.2965, 0.5253, 0.4252], ["O", "2i", 0.3211, 0.6076, 0.7936], ["O", "2i", 0.441, 0.2392, 0.0079], ["O", "2i", 0.4824, 0.133, 0.351]], "relaxed_in": "r²SCAN", "starting_structure": "a guess, made by putting other elements into another crystal's structure, and relaxing or resizing it with learned potentials"}, "ground_state": {"method": "r²SCAN", "program": "dft", "energy_above_hull_meV_per_atom": 0, "magnetic_order": "none"}, "notes_on_the_results": {"notes": ["Electrons, whose edge lies at a point near k = (−0.31, 0.23, 0.5): 35.8 mₑ at 19° from [1−10], 41.0 at 24° from [11−1] and 58 at 21° from c, with a harmonic mean of 43.2. Their density-of-states mass, with all bands and valleys, is 25.1 mₑ. At the edge's own wavevector, the next band lies 0.06 eV higher. Among the states within 0.1 eV of the edge, that vertical distance falls to zero.", "HSE06 puts the conduction bottom at zone-boundary point k = (0, 0.5, 0.5), so the electrons' masses may differ from these."], "on_the_method": {"known_error": "We have no test on bands as narrow as its electrons', whose masses depend strongly on the functional, and whose real carriers often hop as small polarons."}}, "run_times": {"this_property": ["r²SCAN single point with band energies, 5 runs (24 atoms, 36 k-points): from 12 s (bands at 91 k-points) to 28 s (bands at 320 k-points) on 16 vCPUs, summing to 85 s.", "r²SCAN single point with band energies (24 atoms, 36 k-points, bands at 2 k-points): 22 s on 4 vCPUs (Intel Xeon).", "BoltzTraP2, band interpolation and Boltzmann transport (24 atoms, 16 bands, 585 irreducible k-points): 13 s on 4 vCPUs (AMD EPYC).", "Together these used 25 vCPU-minutes."]}}